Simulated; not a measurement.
{"material": "P4₂/mnm TiO₂(110) on P6₃/m Si₃N₄(11-20)", "family": "junctions of semiconductors and insulators", "design": {"substrate": "Si3N4", "film": "TiO2", "fit": 1}, "method": "One abrupt interface between two stoichiometric slabs in vacuum, at 0 K, with the film strained to the substrate. Indices are on the axes of each space group's standard setting. Each crystal was relaxed beforehand in r²SCAN+rVV10 in VASP. The learned potential PET-MAD ranked its faces and endings, and with D3 chose the arrangement, and but for magnetic metals and some other magnets set the film's thinning and inner displacements and each slab's far face, which DFT holds as they are. r²SCAN+rVV10 in our DFT code (PAW, 480 eV, dipole correction) relaxed up to 6 Å on each side of the interface, and the same atoms of each slab alone, for up to three pairs of endings. The values are those of the pair with the highest work of separation less the cost of its two cuts, which is the potential's less what the bare slabs gain in DFT. Band edges are those of the unstrained bulk crystals in HSE06, plus any spin–orbit shift from r²SCAN in VASP, lined up by the atoms' potentials in each slab's middle, and followed to the interface along any field there.", "check_against_measurements": {"summary": "The valence offsets were compared with published measurements on 103 pairs, whatever face was measured, and the conduction offsets on 40, many of them derived from measured gaps. They were 0.91 and 0.93 eV off (root mean square). Half of the valence offsets were within 0.38 eV, but 19 missed by over 1 eV, and the worst by 3.9 eV. Sorted afterwards, those with a face that is said to be made neutral by a partly filled plane, or with a warning of a field, did no better than predicting no change, and those with a gap of over 6 eV were about 1.2 eV off. The work and the dipole are unchecked. About a fifth of the library was added after this comparison: most of its magnets, ordered alloys and semimetals, every crystal of over 24 atoms, and those with Pr, Nd or a noble gas.", "properties": {"valence offset": {"bar": "missed, with a mean error in a change of 0.92 eV, against a bar of 0.35 and 1.76 for predicting no change", "least_change_taken_as_resolved": "0.95 eV"}, "conduction offset": {"bar": "missed, with a mean error in a change of 0.70 eV, against a bar of 0.35 and 1.42 for predicting no change", "least_change_taken_as_resolved": "0.95 eV"}}}, "warnings": ["Nothing tests how far the two crystals would react in time, or whether this interface could be grown. Other faces, endings or oxygen contents can give very different values."], "caution": "Some of these results are doubtful; see the notes after them.", "substrate": {"formula": "Si3N4", "space_group": "P6_3/m", "lattice_lengths_A": [7.597, 7.597, 2.903], "face": "(11-20)", "cells_in_the_ending": 1, "outer_planes_before_relaxing": "N, Si₂N at 1.0 Å, N at 1.4 Å, SiN₂ at 2.4 Å (the cut goes through a plane of Si₂N₂, and leaves it partly filled, with N)", "on_the_relaxed_bare_face": "each element's outermost atom lies at a depth of 0.0 Å for N and 0.6 Å for Si", "hse06_gap_eV": 5.79, "r2scan_rvv10_gap_without_spin_orbit_coupling_eV": 4.97, "spin_orbit_coupling_included": false, "bare_ionisation_energy_eV": 10.05, "bare_electron_affinity_eV": 4.26}, "film": {"formula": "TiO2", "space_group": "P4_2/mnm", "lattice_lengths_A": [4.587, 4.587, 2.957], "face": "(110)", "cells_in_the_ending": 1, "outer_planes_before_relaxing": "O, Ti₂O₂ at 1.3 Å, O at 2.5 Å", "on_the_relaxed_bare_face": "each element's outermost atom lies at a depth of 0.0 Å for O and 1.1 Å for Ti", "note": "The lattice lengths are the unstrained crystal's, and the bare levels the strained film's.", "hse06_gap_eV": 3.37, "r2scan_rvv10_gap_without_spin_orbit_coupling_eV": 2.21, "spin_orbit_coupling_included": false, "bare_ionisation_energy_eV": 8.09, "bare_electron_affinity_eV": 4.72}, "fit": "2 cells of TiO₂(110) on 1 of Si₃N₄(11-20), with [001] along [0001], in 38.2 Å² and 142 atoms; the film is strained by +1.4% and −1.8% in the plane and +0.8% along its normal", "values": {"valence_offset_eV": 0.51, "conduction_offset_eV": -1.91, "work_of_separation_J_per_m2": 2.18, "shortest_distance_across_A": 1.65, "interface_dipole_eV": -1.45, "alignment": "straddling (type I), with the lower conduction edge in TiO₂ and the higher valence edge in TiO₂"}, "standard_errors": {}, "definitions": {"valence_offset_eV": "The film's valence edge less the substrate's.", "conduction_offset_eV": "The film's conduction edge less the substrate's.", "work_of_separation_J_per_m2": "The energy to part the interface into two relaxed slabs, with the film still strained.", "shortest_distance_across_A": "The shortest distance between an atom of the substrate and one of the film.", "interface_dipole_eV": "How far joining raises the film's levels against the substrate's, from where a common vacuum level puts them."}, "search": ["the learned potential PET-MAD, with D3's dispersion, relaxed 32 placings of 2 pairs of endings, and has a work of separation of 2.28 J/m² for this one", "Si₃N₄ ends, before relaxing and in one cell of its face, in N, Si₂N at 1.0 Å, N at 1.4 Å, SiN₂ at 2.4 Å (the cut goes through a plane of Si₂N₂, and leaves it partly filled, with N)", "TiO₂ ends, before relaxing and in one cell of its face, in O, Ti₂O₂ at 1.3 Å, O at 2.5 Å"], "other_endings": ["in the same DFT with Si₃N₄ ending in Si₂N, N at 1.1 Å, N at 1.4 Å, SiN₂ at 2.3 Å (the cut goes through a plane of Si₂N₂, and leaves it partly filled, with Si₂N), which ranks 0.55 J/m² behind: valence offset −2.35 eV, conduction offset −4.76 eV, dipole −0.54 eV and work of separation 2.15 J/m², with a bare ionisation energy of 6.28 eV for Si₃N₄ and O–Si nearest across (its joined cell's furthest atom, of O, moved 0.67 Å; less sure, for a field in a slab, charge in r²SCAN's own bands and states deep in a bare slab's gap)"], "bonding": "shortest distance across 1.65 Å (O–Si, the film's atom first); contacts within 1.17 times their covalent radii and 0.7 Å of both atoms' shortest: O–Si 2.6 per nm² at 1.65 Å, Ti–N 2.6 per nm² at 2.01 Å", "structure": {"cell_A": [[2.903, 0.0, 0.0], [0.0, 13.159, 0.0], [0.0, 0.0, 53.76]], "symbols": "N Si N Si N Si N N Si N N Si N Si Si N Si N N Si N N Si N N Si N Si Si N Si N N Si N N Si N N Si N Si Si N Si N N Si N N Si N N Si N Si Si N Si N N Si N N Si N Si N Si N O Ti Ti O O O O Ti Ti O O O O Ti Ti O O O O Ti Ti O O O O Ti Ti O O O O Ti Ti O O O O Ti Ti O O O O Ti Ti O O O O Ti Ti O O O O Ti Ti O O O O Ti Ti O O O O Ti Ti O O O", "substrate_atoms": 70, "positions_from_the_learned_potential_A": [[2.18, 8.69, 7.19], [0.72, 8.3, 7.77], [0.72, 6.36, 8.06], [2.18, 5.62, 8.47], [0.72, 2.19, 8.49], [2.18, 2.52, 9.17], [2.17, 4.36, 9.53], [0.72, 8.64, 9.61], [0.73, 10.05, 10.47], [2.18, 10.93, 10.67], [2.18, 2.01, 10.92], [0.73, 7.56, 10.91], [2.18, 6.65, 11.03], [2.18, 4.88, 11.13], [0.72, 1.58, 11.72], [0.72, 12.98, 11.94], [2.18, 12.09, 12.01], [0.73, 4.54, 11.98], [0.73, 8.87, 12.2], [2.18, 9.28, 13.16], [2.18, 10.97, 13.35], [0.73, 2.19, 13.35], [0.73, 3.91, 13.57], [2.18, 4.41, 14.37], [2.18, 8.55, 14.72], [0.73, 1.15, 14.73], [2.18, 0.2, 14.76], [2.18, 11.64, 14.94], [0.73, 8.1, 15.56], [0.73, 6.38, 15.74], [2.18, 5.43, 15.77], [0.73, 11.19, 15.78], [0.73, 2.17, 16.13], [2.18, 2.67, 16.94], [2.18, 4.39, 17.15], [0.73, 8.77, 17.15], [0.73, 10.49, 17.37], [2.18, 10.99, 18.17], [2.18, 1.97, 18.52], [0.73, 7.73, 18.53], [2.18, 6.78, 18.56], [2.18, 5.06, 18.74], [0.73, 1.52, 19.36], [0.73, 12.96, 19.54], [2.18, 12.01, 19.57], [0.73, 4.61, 19.58], [0.73, 8.75, 19.93], [2.18, 9.25, 20.73], [2.18, 10.97, 20.93], [0.73, 2.16, 20.94], [0.73, 3.85, 21.13], [2.18, 4.25, 22.09], [2.18, 8.67, 22.34], [0.73, 1.04, 22.27], [2.18, 0.16, 22.34], [2.18, 11.56, 22.58], [0.73, 8.3, 23.19], [0.73, 6.52, 23.14], [2.18, 5.66, 23.36], [0.73, 11.17, 23.39], [0.73, 2.21, 23.6], [2.18, 3.1, 23.71], [2.18, 4.48, 24.6], [0.72, 8.85, 24.79], [0.73, 10.63, 25.13], [2.18, 11.02, 25.84], [0.73, 7.69, 26.02], [2.18, 6.76, 25.85], [2.18, 5.07, 26.26], [0.72, 4.67, 27.0], [0.73, 11.52, 46.57], [0.73, 8.24, 45.11], [2.19, 11.53, 45.48], [2.18, 9.47, 45.43], [2.18, 7.0, 45.44], [0.72, 11.53, 44.02], [0.72, 8.24, 43.3], [0.73, 11.53, 42.15], [2.17, 8.24, 41.94], [2.17, 6.26, 42.04], [2.17, 10.21, 42.04], [0.72, 8.24, 40.75], [0.72, 11.53, 40.04], [0.72, 8.24, 38.76], [2.17, 11.53, 38.76], [2.17, 9.52, 38.76], [2.17, 6.95, 38.76], [0.72, 11.53, 37.48], [0.72, 8.24, 36.77], [0.72, 11.53, 35.49], [2.17, 8.24, 35.49], [2.17, 6.23, 35.49], [2.17, 10.24, 35.49], [0.72, 8.24, 34.21], [0.72, 11.53, 33.5], [0.68, 8.27, 32.27], [2.17, 11.63, 32.27], [2.18, 9.54, 32.19], [2.17, 6.99, 32.22], [0.72, 11.53, 30.91], [0.72, 8.22, 30.16], [0.71, 11.46, 29.06], [2.17, 8.15, 28.98], [2.18, 6.23, 28.9], [2.18, 10.19, 28.89], [0.73, 8.26, 27.57], [0.73, 4.94, 46.57], [0.73, 1.66, 45.11], [2.19, 4.95, 45.48], [2.18, 2.89, 45.43], [2.18, 0.42, 45.44], [0.72, 4.95, 44.02], [0.72, 1.66, 43.3], [0.73, 4.95, 42.15], [2.17, 1.66, 41.94], [2.17, 12.84, 42.04], [2.17, 3.63, 42.04], [0.72, 1.66, 40.75], [0.72, 4.95, 40.04], [0.72, 1.66, 38.76], [2.17, 4.95, 38.76], [2.17, 2.94, 38.76], [2.17, 0.37, 38.76], [0.72, 4.95, 37.48], [0.72, 1.66, 36.77], [0.72, 4.95, 35.49], [2.17, 1.66, 35.49], [2.17, 12.81, 35.49], [2.17, 3.66, 35.49], [0.72, 1.66, 34.21], [0.72, 4.95, 33.5], [0.71, 1.69, 32.12], [2.16, 4.96, 32.24], [2.17, 2.95, 32.19], [2.17, 0.33, 32.26], [0.72, 5.02, 30.98], [0.72, 1.52, 30.29], [0.71, 4.84, 29.01], [2.17, 1.58, 28.83], [2.17, 12.7, 28.79], [2.17, 3.63, 29.12], [0.72, 1.7, 27.75]], "relaxed_positions_A": [[2.18, 8.69, 7.19], [0.72, 8.3, 7.77], [0.72, 6.36, 8.06], [2.18, 5.62, 8.47], [0.72, 2.19, 8.49], [2.18, 2.52, 9.17], [2.17, 4.36, 9.53], [0.72, 8.64, 9.61], [0.73, 10.05, 10.47], [2.18, 10.93, 10.67], [2.18, 2.01, 10.92], [0.73, 7.56, 10.91], [2.18, 6.65, 11.03], [2.18, 4.88, 11.13], [0.72, 1.58, 11.72], [0.72, 12.98, 11.94], [2.18, 12.09, 12.01], [0.73, 4.54, 11.98], [0.73, 8.87, 12.2], [2.18, 9.28, 13.16], [2.18, 10.97, 13.35], [0.73, 2.19, 13.35], [0.73, 3.91, 13.57], [2.18, 4.41, 14.37], [2.18, 8.55, 14.72], [0.73, 1.15, 14.73], [2.18, 0.2, 14.76], [2.18, 11.64, 14.94], [0.73, 8.1, 15.56], [0.73, 6.38, 15.74], [2.18, 5.43, 15.77], [0.73, 11.19, 15.78], [0.73, 2.17, 16.13], [2.18, 2.67, 16.94], [2.18, 4.39, 17.15], [0.73, 8.77, 17.15], [0.73, 10.49, 17.37], [2.18, 10.99, 18.17], [2.18, 1.97, 18.52], [0.73, 7.73, 18.53], [2.18, 6.78, 18.56], [2.18, 5.06, 18.74], [0.73, 1.52, 19.36], [0.73, 12.96, 19.54], [2.18, 12.01, 19.57], [0.73, 4.61, 19.58], [0.73, 8.75, 19.93], [2.18, 9.25, 20.73], [2.18, 10.96, 20.92], [0.73, 2.17, 20.93], [0.72, 3.86, 21.15], [2.18, 4.25, 22.11], [2.18, 8.67, 22.34], [0.73, 1.04, 22.26], [2.18, 0.16, 22.3], [2.18, 11.56, 22.58], [0.73, 8.33, 23.21], [0.72, 6.53, 23.16], [2.18, 5.68, 23.42], [0.73, 11.18, 23.39], [0.73, 2.2, 23.59], [2.18, 3.09, 23.73], [2.18, 4.47, 24.62], [0.72, 8.86, 24.8], [0.73, 10.67, 25.17], [2.18, 11.08, 25.86], [0.72, 7.69, 26.01], [2.17, 6.74, 25.84], [2.17, 5.06, 26.28], [0.72, 4.66, 27.03], [0.73, 11.49, 46.59], [0.73, 8.2, 45.13], [2.19, 11.49, 45.5], [2.18, 9.43, 45.45], [2.18, 6.96, 45.45], [0.72, 11.49, 44.03], [0.72, 8.2, 43.32], [0.74, 11.49, 42.17], [2.17, 8.2, 41.96], [2.17, 6.23, 42.06], [2.17, 10.17, 42.06], [0.72, 8.2, 40.77], [0.72, 11.49, 40.05], [0.72, 8.2, 38.78], [2.17, 11.49, 38.78], [2.17, 9.48, 38.78], [2.17, 6.92, 38.78], [0.72, 11.49, 37.5], [0.72, 8.2, 36.78], [0.72, 11.49, 35.51], [2.17, 8.2, 35.51], [2.17, 6.19, 35.51], [2.17, 10.21, 35.51], [0.72, 8.2, 34.23], [0.72, 11.49, 33.51], [0.73, 8.22, 32.28], [2.17, 11.56, 32.28], [2.17, 9.5, 32.21], [2.17, 6.94, 32.23], [0.72, 11.49, 30.92], [0.72, 8.19, 30.19], [0.72, 11.42, 29.06], [2.17, 8.11, 29.0], [2.17, 6.19, 28.94], [2.17, 10.15, 28.91], [0.72, 8.21, 27.58], [0.73, 4.91, 46.59], [0.73, 1.62, 45.13], [2.19, 4.91, 45.5], [2.18, 2.85, 45.45], [2.18, 0.38, 45.45], [0.72, 4.91, 44.03], [0.72, 1.62, 43.32], [0.74, 4.91, 42.17], [2.17, 1.62, 41.96], [2.17, 12.81, 42.06], [2.17, 3.59, 42.06], [0.72, 1.62, 40.77], [0.72, 4.91, 40.05], [0.72, 1.62, 38.78], [2.17, 4.91, 38.78], [2.17, 2.9, 38.78], [2.17, 0.34, 38.78], [0.72, 4.91, 37.5], [0.72, 1.62, 36.78], [0.72, 4.91, 35.51], [2.17, 1.62, 35.51], [2.17, 12.77, 35.51], [2.17, 3.63, 35.51], [0.72, 1.62, 34.23], [0.72, 4.91, 33.51], [0.72, 1.63, 32.14], [2.17, 4.9, 32.25], [2.17, 2.91, 32.21], [2.17, 0.29, 32.27], [0.72, 4.97, 31.0], [0.72, 1.49, 30.29], [0.72, 4.79, 29.03], [2.17, 1.52, 28.84], [2.17, 12.66, 28.81], [2.17, 3.59, 29.13], [0.72, 1.64, 27.75]], "largest_force_eV_per_A": 0.056}, "notes_on_the_results": {"warnings": ["The slab of Si₃N₄ carries a field, by which its levels are put 0.19 eV higher at the interface than in its middle. The values are less sure for that.", "Alone, the slab of Si₃N₄ has states deep in its gap, as a face that isn't fully reconstructed does. Its bare levels, the dipole and the work may therefore be far from a real surface's, and so may the line-up where the crystals hardly bond."]}, "run_times": ["structure search with the learned potential PET-MAD and D3 (142 atoms): 762 s on 16 vCPUs (AMD EPYC).", "r²SCAN+rVV10 potentials and edges of a bulk crystal in our DFT code, 2 runs (6 to 14 atoms): 4 to 7 s each on 16 vCPUs (AMD EPYC).", "HSE06 band edges of a bulk crystal in our DFT code, 2 runs (6 to 14 atoms): 6 to 12 s each on 16 vCPUs (AMD EPYC).", "r²SCAN+rVV10 relaxation of a slab in our DFT code, 5 runs (70 to 142 atoms): 63 to 620 s each on 16 vCPUs (AMD EPYC).", "r²SCAN+rVV10 single point of a slab in our DFT code, 5 runs (70 to 142 atoms): 31 to 183 s each on 16 vCPUs (AMD EPYC)."]}